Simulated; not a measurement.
{"formula": "LaRhPt4", "space_group": "Cmmm", "property": "Bader charges", "method": {"name": "r²SCAN, with Bader's analysis of the density", "program": "our DFT code", "known_error": "In our tests on over 100 crystals, our DFT code's and VASP's mean charges of an element differed by 0.01 e in the median, and by about 0.3 e at most, in perchlorates, where our DFT code's match a calculation with all the electrons."}, "notes": ["Sites are numbered by element in the order of the structure's list, and are given only where an element's atoms differ by 0.05 e or more.", "A Bader charge is not an oxidation state: in a salt it's usually smaller, and in an alloy it also counts how the atoms share the space.", "Our own script averages the atoms' charges, and gives any maximum of the density on a bond between two like atoms of a non-metal or metalloid to those atoms.", "Electrons between the atoms, as in an electride, count as an atom's unless the density has a maximum there.", "The values leave out spin–orbit coupling."], "structure": {"cell": {"a": 5.421, "b": 9.301, "c": 4.374}, "sites": [["La", "2a", 0, 0, 0], ["Rh", "2c", 0.5, 0, 0.5], ["Pt", "4f", 0.25, 0.25, 0.5], ["Pt", "4i", 0, 0.337, 0]], "relaxed_in": "r²SCAN", "starting_structure": "a guess, made by putting other elements into another crystal's structure, and relaxing or resizing it with learned potentials"}, "values": {"mean_charges_e": {"La": 1.77, "Rh": -0.06, "Pt": -0.43}, "charges_of_unlike_sites_e": {"Pt1": -0.4, "Pt2": -0.46}, "mean_basin_volumes_Å3": {"La": 19.9, "Rh": 16.5, "Pt": 18.5}}, "ground_state": {"method": "r²SCAN", "program": "our DFT code", "energy_above_hull_meV_per_atom": 0, "magnetic_order": "none"}, "run_times": {"this_property": ["Our DFT code, r²SCAN single point with Bader charges (6 atoms, 891 k-points): 26 s on 4 vCPUs (AMD EPYC)."]}}